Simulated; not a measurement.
{"material": "Pmn2₁ Cu₂CdSiSe₄(110) on R-3 ScCl₃(0001)", "family": "junctions of semiconductors and insulators", "design": {"substrate": "ScCl3", "film": "Cu2CdSiSe4", "fit": 1}, "method": "One abrupt interface between two stoichiometric slabs in vacuum, at 0 K, with the film strained to the substrate. Indices are on the axes of each space group's standard setting. Each crystal was relaxed beforehand in r²SCAN+rVV10 in VASP. The learned potential PET-MAD ranked its faces and endings, and with D3 chose the arrangement, and but for magnetic metals and some other magnets set the film's thinning and inner displacements and each slab's far face, which DFT holds as they are. r²SCAN+rVV10 in our DFT code (PAW, 480 eV, dipole correction) relaxed up to 6 Å on each side of the interface, and the same atoms of each slab alone, for up to three pairs of endings. The values are those of the pair with the highest work of separation less the cost of its two cuts, which is the potential's less what the bare slabs gain in DFT. Band edges are those of the unstrained bulk crystals in HSE06, plus any spin–orbit shift from r²SCAN in VASP, lined up by the atoms' potentials in each slab's middle, and followed to the interface along any field there.", "check_against_measurements": {"summary": "The valence offsets were compared with published measurements on 103 pairs, whatever face was measured, and the conduction offsets on 40, many of them derived from measured gaps. They were 0.91 and 0.93 eV off (root mean square). Half of the valence offsets were within 0.38 eV, but 19 missed by over 1 eV, and the worst by 3.9 eV. Sorted afterwards, those with a face that is said to be made neutral by a partly filled plane, or with a warning of a field, did no better than predicting no change, and those with a gap of over 6 eV were about 1.2 eV off. The work and the dipole are unchecked. About a fifth of the library was added after this comparison: most of its magnets, ordered alloys and semimetals, every crystal of over 24 atoms, and those with Pr, Nd or a noble gas.", "properties": {"valence offset": {"bar": "missed, with a mean error in a change of 0.92 eV, against a bar of 0.35 and 1.76 for predicting no change", "least_change_taken_as_resolved": "0.95 eV"}, "conduction offset": {"bar": "missed, with a mean error in a change of 0.70 eV, against a bar of 0.35 and 1.42 for predicting no change", "least_change_taken_as_resolved": "0.95 eV"}}}, "known_limit": "Our DFT code often warns that a k-mesh, which is shifted off Γ, lacks the crystal's symmetry. For 107 bulk crystals with that warning, the HSE06 gaps were within 0.1 eV of VASP's. Its effect on the slabs is untested.", "warnings": ["Nothing tests how far the two crystals would react in time, or whether this interface could be grown. Other faces, endings or oxygen contents can give very different values."], "substrate": {"formula": "ScCl3", "space_group": "R-3", "lattice_lengths_A": [6.348, 6.348, 17.608], "face": "(0001)", "cells_in_the_ending": 1, "outer_planes_before_relaxing": "Cl₃, Sc₂ at 1.4 Å, Cl₃ at 2.8 Å", "on_the_relaxed_bare_face": "each element's outermost atom lies at a depth of 0.0 Å for Cl and 1.4 Å for Sc", "hse06_gap_eV": 5.15, "r2scan_rvv10_gap_without_spin_orbit_coupling_eV": 4.08, "spin_orbit_coupling_included": false, "bare_ionisation_energy_eV": 8.86, "bare_electron_affinity_eV": 3.7}, "film": {"formula": "Cu2CdSiSe4", "space_group": "Pmn2_1", "lattice_lengths_A": [7.989, 6.775, 6.556], "face": "(110)", "cells_in_the_ending": 1, "outer_planes_before_relaxing": "CdSe, CuSe at 0.4 Å, CuSe at 1.3 Å, SiSe at 1.8 Å", "on_the_relaxed_bare_face": "each element's outermost atom lies at a depth of 0.0 Å for Se, 0.9 Å for Cd, 1.0 Å for Cu and 1.7 Å for Si", "note": "The lattice lengths are the unstrained crystal's, and the bare levels the strained film's.", "hse06_gap_eV": 1.57, "r2scan_rvv10_gap_without_spin_orbit_coupling_eV": 0.8, "spin_orbit_coupling_included": true, "bare_ionisation_energy_eV": 5.53, "bare_electron_affinity_eV": 3.95}, "fit": "1 cell of Cu₂CdSiSe₄(110) on 2 of ScCl₃(0001), with [001] along [1-210], in 69.8 Å² and 144 atoms; the film is strained by +5.0% and −3.2% in the plane and −1.2% along its normal", "values": {"valence_offset_eV": 3.5, "conduction_offset_eV": -0.07, "work_of_separation_J_per_m2": 0.17, "shortest_distance_across_A": 3.42, "interface_dipole_eV": 0.17, "alignment": "between types I and II, as the two conduction edges are nearly level"}, "standard_errors": {}, "definitions": {"valence_offset_eV": "The film's valence edge less the substrate's.", "conduction_offset_eV": "The film's conduction edge less the substrate's.", "work_of_separation_J_per_m2": "The energy to part the interface into two relaxed slabs, with the film still strained.", "shortest_distance_across_A": "The shortest distance between an atom of the substrate and one of the film.", "interface_dipole_eV": "How far joining raises the film's levels against the substrate's, from where a common vacuum level puts them."}, "search": ["the learned potential PET-MAD, with D3's dispersion, relaxed 32 placings, and has a work of separation of 0.22 J/m² for this one", "ScCl₃ ends, before relaxing and in one cell of its face, in Cl₃, Sc₂ at 1.4 Å, Cl₃ at 2.8 Å", "Cu₂CdSiSe₄ ends, before relaxing and in one cell of its face, in CdSe, CuSe at 0.4 Å, CuSe at 1.3 Å, SiSe at 1.8 Å"], "other_endings": [], "bonding": "shortest distance across 3.42 Å (Cd–Cl, the film's atom first); contacts within 1.17 times their covalent radii and 0.7 Å of both atoms' shortest: none", "structure": {"cell_A": [[6.348, 0.0, 0.0], [0.0, 10.995, 0.0], [0.0, 0.0, 61.44]], "symbols": "Cl Cl Cl Sc Sc Cl Cl Cl Cl Cl Cl Sc Sc Cl Cl Cl Cl Cl Cl Sc Sc Cl Cl Cl Cl Cl Cl Sc Sc Cl Cl Cl Cl Cl Cl Sc Sc Cl Cl Cl Cl Cl Cl Sc Sc Cl Cl Cl Cl Cl Cl Sc Sc Cl Cl Cl Cl Cl Cl Sc Sc Cl Cl Cl Cd Se Cu Se Cu Se Si Se Se Si Se Cu Se Cu Se Cd Cd Se Cu Se Cu Se Si Se Se Si Se Cu Se Cu Se Cd Cd Se Cu Se Cu Se Si Se Se Si Se Cu Se Cu Se Cd Cd Se Cu Se Cu Se Si Se Se Si Se Cu Se Cu Se Cd Cd Se Cu Se Cu Se Si Se Se Si Se Cu Se Cu Se Cd", "substrate_atoms": 64, "positions_from_the_learned_potential_A": [[4.08, 3.67, 6.92], [4.31, 0.13, 6.92], [1.13, 1.7, 6.92], [3.17, 1.83, 8.34], [6.34, 0.0, 8.34], [2.26, 3.66, 9.75], [5.21, 1.71, 9.76], [2.04, 0.13, 9.75], [0.92, 1.83, 12.82], [4.3, 3.78, 12.82], [1.13, 5.38, 12.82], [3.17, 5.5, 14.24], [6.35, 3.67, 14.24], [5.43, 1.83, 15.65], [5.22, 5.38, 15.65], [2.05, 3.79, 15.65], [4.09, 0.0, 18.69], [1.13, 1.95, 18.69], [4.3, 3.54, 18.69], [6.35, 3.67, 20.11], [3.17, 1.83, 20.11], [5.43, 5.5, 21.52], [2.05, 3.55, 21.52], [5.22, 1.95, 21.52], [4.08, 3.63, 24.58], [4.29, 0.1, 24.62], [1.1, 1.73, 24.64], [3.16, 1.81, 26.0], [6.33, 10.99, 26.03], [2.33, 3.7, 27.44], [5.16, 1.65, 27.46], [2.01, 0.16, 27.48], [0.91, 9.16, 6.92], [1.13, 5.63, 6.92], [4.31, 7.2, 6.92], [6.34, 7.33, 8.34], [3.17, 5.5, 8.34], [5.43, 9.16, 9.75], [2.04, 7.21, 9.76], [5.22, 5.63, 9.75], [4.09, 7.33, 12.82], [1.13, 9.28, 12.82], [4.3, 10.88, 12.82], [-0.0, 11.0, 14.24], [3.17, 9.16, 14.24], [2.25, 7.33, 15.65], [2.05, 10.88, 15.65], [5.22, 9.28, 15.65], [0.92, 5.5, 18.69], [4.3, 7.45, 18.69], [1.13, 9.04, 18.69], [3.17, 9.16, 20.11], [6.35, 7.33, 20.11], [2.25, 10.99, 21.52], [5.22, 9.04, 21.52], [2.05, 7.45, 21.52], [0.91, 9.2, 24.58], [1.12, 5.6, 24.55], [4.3, 7.22, 24.53], [0.0, 7.35, 25.93], [3.18, 5.51, 25.92], [5.46, 9.12, 27.43], [2.04, 7.21, 27.34], [5.22, 5.65, 27.35], [5.54, 8.95, 53.69], [3.11, 9.38, 54.52], [2.5, 7.36, 53.49], [0.3, 6.65, 54.1], [5.41, 2.21, 52.58], [3.31, 1.92, 53.48], [2.62, 10.86, 52.85], [0.33, 0.12, 52.78], [3.58, 5.71, 52.23], [5.85, 5.94, 52.09], [0.42, 3.87, 51.72], [2.88, 3.42, 51.7], [3.41, 10.07, 50.82], [5.81, 9.8, 50.95], [0.04, 7.49, 50.44], [2.69, 7.49, 50.43], [5.85, 2.8, 49.43], [3.21, 2.83, 49.4], [2.63, 0.51, 49.03], [0.26, 0.22, 49.06], [5.81, 6.64, 48.26], [3.45, 6.48, 48.04], [2.65, 4.33, 47.74], [0.37, 4.51, 47.62], [3.54, 10.33, 47.14], [5.82, 10.5, 47.03], [0.27, 8.35, 46.73], [2.64, 8.2, 46.51], [3.43, 3.62, 45.7], [5.81, 3.33, 45.73], [0.03, 1.01, 45.37], [2.67, 1.05, 45.32], [5.85, 7.4, 44.33], [3.21, 7.43, 44.29], [2.63, 5.11, 43.92], [0.26, 4.82, 43.96], [5.81, 0.24, 43.16], [3.45, 0.08, 42.93], [2.65, 8.93, 42.63], [0.37, 9.1, 42.51], [3.54, 3.94, 42.04], [5.82, 4.11, 41.92], [0.27, 1.96, 41.62], [2.64, 1.8, 41.4], [3.43, 8.22, 40.6], [5.81, 7.93, 40.63], [0.03, 5.61, 40.26], [2.67, 5.65, 40.22], [5.85, 1.0, 39.22], [3.21, 1.03, 39.19], [2.63, 9.7, 38.82], [0.26, 9.42, 38.85], [5.81, 4.84, 38.05], [3.45, 4.68, 37.83], [2.65, 2.53, 37.53], [0.37, 2.71, 37.41], [3.54, 8.54, 36.93], [5.82, 8.71, 36.82], [0.27, 6.56, 36.52], [2.64, 6.4, 36.3], [3.43, 1.82, 35.49], [5.81, 1.54, 35.52], [0.08, 10.23, 35.19], [2.72, 10.27, 35.12], [5.89, 5.56, 34.09], [3.23, 5.57, 34.12], [2.64, 3.26, 33.6], [0.24, 2.98, 33.76], [6.08, 9.69, 32.87], [3.62, 9.23, 32.83], [2.71, 7.13, 32.48], [0.44, 7.4, 32.37], [3.5, 1.98, 31.76], [5.81, 2.23, 31.73], [0.14, 0.17, 31.07], [2.25, 10.87, 31.94], [3.51, 6.47, 30.48], [5.7, 5.77, 31.09], [6.29, 3.74, 30.11], [2.44, 4.12, 30.68]], "relaxed_positions_A": [[4.08, 3.67, 6.92], [4.31, 0.13, 6.92], [1.13, 1.7, 6.92], [3.17, 1.83, 8.34], [6.34, 0.0, 8.34], [2.26, 3.66, 9.75], [5.21, 1.71, 9.76], [2.04, 0.13, 9.75], [0.92, 1.83, 12.82], [4.3, 3.78, 12.82], [1.13, 5.38, 12.82], [3.17, 5.5, 14.24], [6.35, 3.67, 14.24], [5.43, 1.83, 15.65], [5.22, 5.38, 15.65], [2.05, 3.79, 15.65], [4.09, 0.0, 18.69], [1.13, 1.95, 18.69], [4.3, 3.54, 18.69], [6.35, 3.67, 20.11], [3.17, 1.83, 20.11], [5.43, 5.5, 21.52], [2.05, 3.55, 21.52], [5.22, 1.95, 21.52], [4.08, 3.64, 24.56], [4.29, 0.1, 24.6], [1.1, 1.72, 24.62], [3.16, 1.81, 26.01], [6.33, 10.99, 26.03], [2.32, 3.7, 27.42], [5.17, 1.66, 27.45], [2.01, 0.16, 27.46], [0.91, 9.16, 6.92], [1.13, 5.63, 6.92], [4.31, 7.2, 6.92], [6.34, 7.33, 8.34], [3.17, 5.5, 8.34], [5.43, 9.16, 9.75], [2.04, 7.21, 9.76], [5.22, 5.63, 9.75], [4.09, 7.33, 12.82], [1.13, 9.28, 12.82], [4.3, 10.88, 12.82], [0.0, 11.0, 14.24], [3.17, 9.16, 14.24], [2.25, 7.33, 15.65], [2.05, 10.88, 15.65], [5.22, 9.28, 15.65], [0.92, 5.5, 18.69], [4.3, 7.45, 18.69], [1.13, 9.04, 18.69], [3.17, 9.16, 20.11], [6.35, 7.33, 20.11], [2.25, 10.99, 21.52], [5.22, 9.04, 21.52], [2.05, 7.45, 21.52], [0.91, 9.2, 24.56], [1.13, 5.61, 24.53], [4.31, 7.22, 24.52], [0.0, 7.34, 25.94], [3.18, 5.51, 25.92], [5.45, 9.13, 27.42], [2.05, 7.21, 27.33], [5.22, 5.64, 27.33], [5.54, 8.95, 53.69], [3.11, 9.38, 54.51], [2.5, 7.36, 53.49], [0.3, 6.65, 54.09], [5.41, 2.21, 52.58], [3.31, 1.92, 53.48], [2.62, 10.86, 52.85], [0.33, 0.12, 52.78], [3.58, 5.71, 52.23], [5.85, 5.94, 52.09], [0.42, 3.87, 51.72], [2.88, 3.42, 51.7], [3.41, 10.07, 50.82], [5.81, 9.8, 50.94], [0.04, 7.49, 50.44], [2.69, 7.49, 50.43], [5.85, 2.8, 49.43], [3.21, 2.83, 49.4], [2.63, 0.51, 49.03], [0.26, 0.22, 49.06], [5.82, 6.64, 48.26], [3.45, 6.48, 48.04], [2.65, 4.33, 47.74], [0.37, 4.51, 47.62], [3.55, 10.33, 47.14], [5.82, 10.5, 47.03], [0.27, 8.35, 46.72], [2.64, 8.2, 46.51], [3.43, 3.62, 45.7], [5.81, 3.33, 45.73], [0.04, 1.01, 45.37], [2.67, 1.05, 45.32], [5.85, 7.4, 44.33], [3.21, 7.43, 44.29], [2.63, 5.11, 43.92], [0.26, 4.82, 43.95], [5.82, 0.24, 43.16], [3.45, 0.08, 42.93], [2.65, 8.93, 42.63], [0.37, 9.1, 42.51], [3.55, 3.94, 42.04], [5.82, 4.11, 41.92], [0.27, 1.96, 41.62], [2.64, 1.8, 41.4], [3.43, 8.22, 40.6], [5.81, 7.93, 40.63], [0.04, 5.61, 40.26], [2.67, 5.65, 40.22], [5.85, 1.0, 39.22], [3.21, 1.03, 39.19], [2.63, 9.7, 38.82], [0.26, 9.42, 38.85], [5.82, 4.84, 38.05], [3.45, 4.68, 37.82], [2.65, 2.53, 37.53], [0.37, 2.71, 37.41], [3.55, 8.54, 36.93], [5.82, 8.71, 36.82], [0.27, 6.56, 36.51], [2.64, 6.4, 36.3], [3.43, 1.82, 35.49], [5.81, 1.54, 35.52], [0.08, 10.23, 35.18], [2.71, 10.27, 35.13], [5.89, 5.59, 34.11], [3.22, 5.57, 34.11], [2.64, 3.23, 33.61], [0.25, 2.99, 33.77], [6.08, 9.67, 32.88], [3.62, 9.23, 32.82], [2.71, 7.13, 32.48], [0.44, 7.4, 32.34], [3.52, 1.97, 31.75], [5.82, 2.23, 31.74], [0.16, 0.16, 31.1], [2.29, 10.9, 31.94], [3.51, 6.46, 30.46], [5.7, 5.77, 31.09], [6.31, 3.74, 30.09], [2.43, 4.14, 30.8]], "largest_force_eV_per_A": 0.036}, "run_times": ["structure search with the learned potential PET-MAD and D3 (144 atoms): 257 s on 16 vCPUs (AMD EPYC).", "r²SCAN+rVV10 potentials and edges of a bulk crystal in our DFT code, 2 runs (8 to 16 atoms): 7 to 9 s each on 16 vCPUs (AMD EPYC).", "HSE06 band edges of a bulk crystal in our DFT code, 2 runs (8 to 16 atoms): 12 to 16 s each on 16 vCPUs (AMD EPYC).", "r²SCAN+rVV10 relaxation of a slab in our DFT code, 3 runs (64 to 144 atoms): 32 to 473 s each on 16 vCPUs (AMD EPYC, Intel Xeon).", "r²SCAN+rVV10 single point of a slab in our DFT code, 3 runs (64 to 144 atoms): 24 to 429 s each on 16 vCPUs (Intel Xeon)."]}